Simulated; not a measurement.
{"material": "P6/mmm CoSn(0001) on R-3m Sr₃P₂O₈(0001)", "family": "metals on semiconductors and insulators", "design": {"substrate": "Sr3P2O8", "film": "CoSn", "fit": 1}, "method": "One abrupt interface between two stoichiometric slabs in vacuum, at 0 K, with the film strained to the substrate. Each crystal was relaxed beforehand in r²SCAN+rVV10 in VASP. The learned potential PET-MAD ranked its faces and endings, and with D3 chose the arrangement, and but for a ferromagnet set the film's thinning and inner displacements and each slab's far face, which DFT holds as they are. r²SCAN+rVV10 in our DFT code (PAW, 480 eV, dipole correction) relaxed up to 6 Å on each side of the interface, and the same atoms of each slab alone, for up to three pairs of endings. The values are those of the pair with the highest work of separation less what its two cuts cost in the potential. Band edges are those of the unstrained bulk crystals in HSE06, plus any spin–orbit shift from r²SCAN in VASP, lined up by the atoms' potentials in each slab's middle, and followed to the interface along any field there.", "check_against_measurements": {"summary": "The barriers were compared with published measurements on 249 pairs, whatever face was measured and with a pair's two barriers related by its measured gap, and were 0.45 eV off for electrons and 0.53 for holes (root mean square), with the largest misses on wide gaps. Their differences between two substrates under one metal beat predicting none, though for electrons only narrowly without the gaps of over 5 eV, but those between two metals on one substrate didn't: they were 0.44 eV off against 0.38, though 70% of those measured at 0.2 eV or more had the right sign. The works were compared with those of 62 pairs, mostly from liquid drops on ceramics or glass and then raised by 28% (the median by which the solid metals' calculated surface energies exceed their liquids' measured surface tensions), and were 0.76 J/m² too high on average, most of all on nitrides, SiC and diamond, and their differences were worse than predicting none (1.04 against 0.54 J/m²). The dipole is unchecked. Where two metals' barriers were calculated to differ by 0.65 eV or more, the measured difference was typically a third of that, so a ranking of metals is the calculation's, and may not hold in real contacts. The 25 electron barriers that were calculated at 0.6 eV or less, with 1.5 eV or more for holes, were 0.5 eV too low on average. About a fifth of the library was added after this comparison: most of its magnets, ordered alloys and semimetals, every crystal of over 24 atoms, and those with Pr, Nd or a noble gas. Eleven electron barriers with those metals, seven of them Cr's, were then 0.77 eV off, or 0.43 without Cr on BN, which was 2.2 eV too low. Three more were stopped unfinished.", "properties": {"electron barrier": {"bar": "missed, with an error in a change of substrate of 0.63 eV, against a bar of 0.40 and 1.31 for predicting no change", "least_change_taken_as_resolved": "0.65 eV"}, "hole barrier": {"bar": "missed, with an error in a change of substrate of 0.80 eV, against a bar of 0.40 and 1.71 for predicting no change", "least_change_taken_as_resolved": "0.8 eV"}}, "failed": {"a barrier's change between two metals on one substrate": "an error of 0.44 eV, against a bar of 0.40 and 0.38 for predicting no change", "work of separation": "an error in a change of 1.04 J/m², against a bar of 0.45 and 0.54 for predicting no change"}}, "known_limit": "Against measurements of liquid metals on crystals with a gap, this method's works of separation did worse than predicting no change. They are those of ideal, clean faces, and can be many times the measured ones, above all on diamond, SiC and nitrides. Where a line on other endings gives only their values, their warnings weren't printed. Such an ending may have a field, charge in its bands, next to no gap or rearranged atoms, as about half of those in a test of junctions did. Our DFT code often warns that a k-mesh, which is shifted off Γ, lacks the crystal's symmetry. For 107 bulk crystals with that warning, the HSE06 gaps were within 0.1 eV of VASP's. Its effect on the slabs is untested.", "warnings": ["Nothing tests whether the two crystals would react, or whether this interface could be grown. Other faces, endings or oxygen contents can give very different values."], "substrate": {"formula": "Sr3P2O8", "space_group": "R-3m", "lattice_lengths_A": [5.363, 5.363, 19.742], "face": "(0001)", "cells_in_the_ending": 1, "outer_planes_before_relaxing": "Sr, O₃ at 0.5 Å, P at 1.1 Å, SrO₂ at 2.5 Å", "hse06_gap_eV": 7.53, "spin_orbit_coupling_included": true, "bare_ionisation_energy_eV": 5.41, "bare_electron_affinity_eV": -2.12}, "film": {"formula": "CoSn", "space_group": "P6/mmm", "lattice_lengths_A": [5.231, 5.231, 4.174], "face": "(0001)", "cells_in_the_ending": 1, "outer_planes_before_relaxing": "Co₃Sn, Sn₂ at 2.1 Å", "bare_work_function_eV": 4.75}, "fit": "1 cell of CoSn(0001) on 1 of Sr₃P₂O₈(0001), with [2-1-10] along [1-210], in 24.9 Å² and 57 atoms; the film is strained by +2.5% and +2.5% in the plane and −1.3% along its normal", "values": {"electron_barrier_eV": 4.55, "hole_barrier_eV": 2.98, "work_of_separation_J_per_m2": 0.72, "shortest_distance_across_A": 2.56, "interface_dipole_eV": 2.32}, "standard_errors": {}, "definitions": {"electron_barrier_eV": "The substrate's conduction edge less the Fermi level.", "hole_barrier_eV": "The Fermi level less the substrate's valence edge.", "work_of_separation_J_per_m2": "The energy to part the interface into two relaxed slabs, with the film still strained.", "shortest_distance_across_A": "The shortest distance between an atom of the substrate and one of the film.", "interface_dipole_eV": "How far joining raises the film's levels against the substrate's, from where a common vacuum level puts them."}, "search": ["the learned potential PET-MAD, with D3's dispersion, relaxed 32 placings of 3 pairs of endings, and has a work of separation of 0.80 J/m² for this one", "Sr₃P₂O₈ ends, before relaxing and in one cell of its face, in Sr, O₃ at 0.5 Å, P at 1.1 Å, SrO₂ at 2.5 Å", "CoSn ends, before relaxing and in one cell of its face, in Co₃Sn, Sn₂ at 2.1 Å"], "other_endings": ["in the same DFT with CoSn ending in Sn, Co₃Sn at 2.1 Å, which ranks 0.26 J/m² behind: electron barrier 4.39 eV, hole barrier 3.15 eV, dipole +2.34 eV and work of separation 0.52 J/m²", "in the same DFT with CoSn ending in Sn₂, Co₃Sn at 2.1 Å, which ranks 0.39 J/m² behind: electron barrier 5.78 eV, hole barrier 1.76 eV, dipole +0.93 eV and work of separation 0.32 J/m²"], "bonding": "shortest distance across 2.56 Å (Sn–O, the film's atom first); contacts within 1.17 times their covalent radii and 0.7 Å of both atoms' shortest: Co–Sr 4.0 per nm² at 2.81 Å", "structure": {"cell_A": [[5.363, 0.0, 0.0], [-2.682, 4.645, 0.0], [0.0, 0.0, 44.8]], "symbols": "Sr O O O P O Sr O P O O O Sr Sr O O O P O Sr O P O O O Sr Sr O O O P O Sr O P O O O Sr Sn Sn Co Co Co Sn Sn Sn Co Co Co Sn Sn Sn Co Co Co Sn", "substrate_atoms": 39, "positions_from_the_learned_potential_A": [[-2.68, 4.64, 6.95], [3.94, 2.27, 7.32], [1.43, 2.28, 7.32], [2.67, 0.1, 7.31], [2.68, 1.55, 7.86], [2.68, 4.64, 9.26], [0.0, 3.1, 9.26], [2.68, 1.54, 9.4], [2.68, 4.64, 10.79], [1.42, 3.92, 11.3], [-1.42, 3.91, 11.3], [0.0, 1.46, 11.3], [2.68, 1.55, 11.82], [-0.0, 3.1, 13.38], [1.26, 0.73, 13.92], [4.11, 0.73, 13.92], [2.68, 3.19, 13.92], [2.68, 4.64, 14.44], [0.0, 3.1, 15.81], [2.68, 1.55, 15.89], [2.68, 4.64, 15.97], [0.0, 3.1, 17.34], [-1.26, 2.37, 17.87], [1.26, 2.37, 17.87], [-0.0, 4.55, 17.87], [-2.68, 4.64, 18.41], [2.68, 1.55, 19.96], [1.26, 3.82, 20.45], [-1.27, 3.83, 20.54], [-0.0, 1.64, 20.45], [0.01, 3.09, 20.99], [2.85, 1.46, 22.42], [5.26, 0.06, 22.51], [0.1, 3.04, 22.52], [2.67, 1.56, 23.95], [1.39, 0.85, 24.4], [3.88, 0.85, 24.62], [2.65, 3.02, 24.41], [-0.03, 3.11, 24.86], [-1.41, 3.91, 37.85], [1.27, 2.36, 37.85], [1.28, 0.81, 35.75], [-0.07, 3.13, 35.75], [2.61, 3.14, 35.75], [3.95, 0.81, 35.77], [-1.41, 3.91, 33.69], [1.27, 2.36, 33.69], [1.27, 0.81, 31.65], [-0.07, 3.13, 31.63], [2.61, 3.14, 31.65], [3.95, 0.81, 31.63], [-1.44, 3.93, 29.59], [1.3, 2.35, 29.58], [1.27, 0.81, 27.57], [-0.07, 3.13, 27.68], [2.61, 3.14, 27.56], [3.95, 0.81, 27.26]], "relaxed_positions_A": [[-2.68, 4.64, 6.95], [3.94, 2.27, 7.32], [1.43, 2.28, 7.32], [2.67, 0.1, 7.31], [2.68, 1.55, 7.86], [2.68, 4.64, 9.26], [0.0, 3.1, 9.26], [2.68, 1.54, 9.4], [2.68, 4.64, 10.79], [1.42, 3.92, 11.3], [-1.42, 3.91, 11.3], [0.0, 1.46, 11.3], [2.68, 1.55, 11.82], [0.0, 3.1, 13.38], [1.26, 0.73, 13.92], [4.11, 0.73, 13.92], [2.68, 3.19, 13.92], [2.68, 4.64, 14.44], [0.0, 3.1, 15.81], [2.68, 1.55, 15.89], [2.68, 4.64, 15.97], [0.0, 3.1, 17.34], [-1.26, 2.37, 17.87], [1.26, 2.37, 17.87], [0.0, 4.55, 17.87], [-2.68, 4.64, 18.41], [2.68, 1.55, 19.96], [1.26, 3.83, 20.44], [-1.26, 3.83, 20.55], [-0.0, 1.64, 20.44], [0.02, 3.09, 20.98], [2.88, 1.44, 22.43], [5.24, 0.07, 22.52], [0.12, 3.03, 22.51], [2.66, 1.56, 23.95], [1.37, 0.85, 24.39], [3.87, 0.86, 24.67], [2.64, 3.03, 24.4], [-0.05, 3.12, 24.85], [-1.41, 3.91, 37.85], [1.27, 2.36, 37.86], [1.28, 0.82, 35.76], [-0.07, 3.13, 35.75], [2.61, 3.14, 35.75], [3.95, 0.81, 35.78], [-1.41, 3.91, 33.7], [1.27, 2.36, 33.7], [1.27, 0.81, 31.64], [-0.07, 3.13, 31.63], [2.61, 3.14, 31.64], [3.95, 0.81, 31.61], [-1.44, 3.92, 29.58], [1.3, 2.35, 29.58], [1.26, 0.81, 27.56], [-0.07, 3.13, 27.66], [2.61, 3.14, 27.56], [3.95, 0.81, 27.23]], "largest_force_eV_per_A": 0.053}, "run_times": ["structure search with the learned potential PET-MAD and D3 (57 atoms): 153 s on 16 vCPUs (Intel Xeon).", "r²SCAN+rVV10 potentials and edges of a bulk crystal in our DFT code (13 atoms): 6 s on 16 vCPUs (AMD EPYC).", "HSE06 band edges of a bulk crystal in our DFT code (13 atoms): 11 s on 16 vCPUs (AMD EPYC).", "r²SCAN+rVV10 relaxation of a slab in our DFT code, 7 runs (18 to 57 atoms): 17 to 172 s each on 16 vCPUs (AMD EPYC, Intel Xeon).", "r²SCAN+rVV10 single point of a slab in our DFT code, 7 runs (18 to 57 atoms): 18 to 216 s each on 16 vCPUs (AMD EPYC, Intel Xeon)."]}